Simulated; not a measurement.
{"formula": "Ti4MoBi2", "space_group": "I4/mcm", "property": "altermagnetism and spin splitting", "method": {"name": "r²SCAN", "program": "dft", "known_error": "Its classing of a given order agreed with a second analysis for all 137 antiferromagnets in our tests, so it is as sure as the calculated order and structure."}, "notes": ["The values leave out spin–orbit coupling.", "The remaining notes are on the crystal's structure and ground state.", "r²SCAN can give a metal moments that are too large, or that the real one lacks, and can choose the wrong order."], "caution": "Some of these results are doubtful; see the notes after them.", "structure": {"cell": {"a": 10.692, "c": 5.117}, "sites": [["Ti", "16k", 0.0847, 0.2049, 0], ["Mo", "4a", 0, 0, 0.25], ["Bi", "8h", 0.1415, 0.6415, 0]], "relaxed_in": "r²SCAN", "starting_structure": "a guess, made by putting other elements into another crystal's structure, and relaxing or resizing it with learned potentials"}, "values": {"is_altermagnet": false, "largest_spin_moment_within_a_sphere_μB": 0.58, "best_other_order_less_best_altermagnet_meV_per_magnetic_atom": -3.8}, "ground_state": {"method": "r²SCAN", "program": "dft", "energy_above_hull_meV_per_atom": 74, "magnetic_order": "antiferromagnetic"}, "notes_on_the_results": {"notes": ["In the calculated order, spins are opposed in half of the Ti–Ti pairs at 3.14 Å and in none at 3.18 Å. The real crystal's pattern can be another.", "It isn't an altermagnet, since a translation takes one spin's atoms to the other's, which makes the two spins' bands the same at every k-point. Of the orders that were searched, the best altermagnet lies within 4 meV per Ti of it, which is too close to rank. That compares the best order of each sort on the structure and k-points of the search's rougher runs, and so leaves out what each gains by relaxing."]}}